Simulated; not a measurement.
{"material": "Pm-3m SrZrO₃(110) on Ibam SiS₂(010)", "family": "junctions of semiconductors and insulators", "design": {"substrate": "SiS2", "film": "SrZrO3 Pm-3m", "fit": 1}, "method": "One abrupt interface between two stoichiometric slabs in vacuum, at 0 K, with the film strained to the substrate. Indices are on the axes of each space group's standard setting. Each crystal was relaxed beforehand in r²SCAN+rVV10 in VASP. The learned potential PET-MAD ranked its faces and endings, and with D3 chose the arrangement, and but for magnetic metals and some other magnets set the film's thinning and inner displacements and each slab's far face, which DFT holds as they are. r²SCAN+rVV10 in our DFT code (PAW, 480 eV, dipole correction) relaxed up to 6 Å on each side of the interface, and the same atoms of each slab alone, for up to three pairs of endings. The values are those of the pair with the highest work of separation less the cost of its two cuts, which is the potential's less what the bare slabs gain in DFT. Band edges are those of the unstrained bulk crystals in HSE06, plus any spin–orbit shift from r²SCAN in VASP, lined up by the atoms' potentials in each slab's middle, and followed to the interface along any field there.", "check_against_measurements": {"summary": "The valence offsets were compared with published measurements on 103 pairs, whatever face was measured, and the conduction offsets on 40, many of them derived from measured gaps. They were 0.91 and 0.93 eV off (root mean square). Half of the valence offsets were within 0.38 eV, but 19 missed by over 1 eV, and the worst by 3.9 eV. Sorted afterwards, those with a face that is said to be made neutral by a partly filled plane, or with a warning of a field, did no better than predicting no change, and those with a gap of over 6 eV were about 1.2 eV off. The work and the dipole are unchecked. About a fifth of the library was added after this comparison: most of its magnets, ordered alloys and semimetals, every crystal of over 24 atoms, and those with Pr, Nd or a noble gas.", "properties": {"valence offset": {"bar": "missed, with a mean error in a change of 0.92 eV, against a bar of 0.35 and 1.76 for predicting no change", "least_change_taken_as_resolved": "0.95 eV"}, "conduction offset": {"bar": "missed, with a mean error in a change of 0.70 eV, against a bar of 0.35 and 1.42 for predicting no change", "least_change_taken_as_resolved": "0.95 eV"}}}, "known_limit": "Our DFT code often warns that a k-mesh, which is shifted off Γ, lacks the crystal's symmetry. For 107 bulk crystals with that warning, the HSE06 gaps were within 0.1 eV of VASP's. Its effect on the slabs is untested.", "warnings": ["Nothing tests how far the two crystals would react in time, or whether this interface could be grown. Other faces, endings or oxygen contents can give very different values."], "caution": "Some of these results are doubtful; see the notes after them.", "substrate": {"formula": "SiS2", "space_group": "Ibam", "lattice_lengths_A": [5.58, 9.494, 5.525], "face": "(010)", "cells_in_the_ending": 1, "outer_planes_before_relaxing": "S₂, Si₂ at 1.1 Å, S₂ at 2.3 Å", "on_the_relaxed_bare_face": "each element's outermost atom lies at a depth of 0.0 Å for S and 1.2 Å for Si", "hse06_gap_eV": 3.88, "r2scan_rvv10_gap_without_spin_orbit_coupling_eV": 3.13, "spin_orbit_coupling_included": false, "bare_ionisation_energy_eV": 6.88, "bare_electron_affinity_eV": 3.01}, "film": {"formula": "SrZrO3", "space_group": "Pm-3m", "lattice_lengths_A": [4.14, 4.14, 4.14], "face": "(110)", "cells_in_the_ending": 1, "outer_planes_before_relaxing": "O, SrZrO at 1.5 Å, O₂ at 2.9 Å (the cut goes through a plane of O₂, and leaves it partly filled, with O)", "on_the_relaxed_bare_face": "each element's outermost atom lies at a depth of 0.0 Å for O, 0.9 Å for Sr and 0.9 Å for Zr", "note": "The lattice lengths are the unstrained crystal's, and the bare levels the strained film's.", "hse06_gap_eV": 4.85, "r2scan_rvv10_gap_without_spin_orbit_coupling_eV": 3.9, "spin_orbit_coupling_included": true, "bare_ionisation_energy_eV": 7.19, "bare_electron_affinity_eV": 2.35}, "fit": "4 cells of SrZrO₃(110) on 3 of SiS₂(010), with [1-10] along [100], in 92.5 Å² and 212 atoms; the film is strained by +0.1% and −4.7% in the plane and +2.4% along its normal", "values": {"valence_offset_eV": 0.19, "conduction_offset_eV": 1.16, "work_of_separation_J_per_m2": 0.29, "shortest_distance_across_A": 2.94, "interface_dipole_eV": 0.5, "alignment": "staggered (type II), with the lower conduction edge in SiS₂ and the higher valence edge in SrZrO₃"}, "standard_errors": {}, "definitions": {"valence_offset_eV": "The film's valence edge less the substrate's.", "conduction_offset_eV": "The film's conduction edge less the substrate's.", "work_of_separation_J_per_m2": "The energy to part the interface into two relaxed slabs, with the film still strained.", "shortest_distance_across_A": "The shortest distance between an atom of the substrate and one of the film.", "interface_dipole_eV": "How far joining raises the film's levels against the substrate's, from where a common vacuum level puts them."}, "search": ["the learned potential PET-MAD, with D3's dispersion, relaxed 32 placings, and has a work of separation of 0.38 J/m² for this one", "SiS₂ ends, before relaxing and in one cell of its face, in S₂, Si₂ at 1.1 Å, S₂ at 2.3 Å", "SrZrO₃ ends, before relaxing and in one cell of its face, in O, SrZrO at 1.5 Å, O₂ at 2.9 Å (the cut goes through a plane of O₂, and leaves it partly filled, with O)"], "other_endings": [], "bonding": "shortest distance across 2.94 Å (O–S, the film's atom first); contacts within 1.17 times their covalent radii and 0.7 Å of both atoms' shortest: Zr–S 2.2 per nm² at 3.16 Å, Sr–S 1.1 per nm² at 3.34 Å", "structure": {"cell_A": [[0.0, 5.58, 0.0], [-16.574, 0.0, 0.0], [0.0, 0.0, 51.84]], "symbols": "S S Si Si S S S S Si Si S S S S Si Si S S S S Si Si S S S S Si Si S S S S Si Si S S S S Si Si S S S S Si Si S S S S Si Si S S S S Si Si S S S S Si Si S S S S Si Si S S O Sr Zr O O O Sr Zr O O O Sr Zr O O O Sr Zr O O O Sr Zr O O O Sr Zr O O O Sr Zr O O O Sr Zr O O O Sr Zr O O O Sr Zr O O O Sr Zr O O O Sr Zr O O O Sr Zr O O O Sr Zr O O O Sr Zr O O O Sr Zr O O O Sr Zr O O O Sr Zr O O O Sr Zr O O O Sr Zr O O O Sr Zr O O O Sr Zr O O O Sr Zr O O O Sr Zr O O O Sr Zr O O O Sr Zr O O O Sr Zr O O O Sr Zr O O", "substrate_atoms": 72, "positions_from_the_learned_potential_A": [[-11.05, 3.94, 6.61], [-8.29, 1.65, 6.61], [-6.91, 2.79, 7.76], [-9.67, 2.79, 7.76], [-11.05, 1.63, 8.9], [-8.29, 3.95, 8.91], [-8.29, 1.17, 11.48], [-11.05, 4.41, 11.48], [-9.67, 5.58, 12.6], [-6.91, 5.58, 12.6], [-8.29, 4.41, 13.73], [-11.05, 1.17, 13.73], [-11.05, 3.96, 16.22], [-8.29, 1.62, 16.22], [-6.91, 2.79, 17.35], [-9.67, 2.79, 17.35], [-11.05, 1.62, 18.48], [-8.29, 3.96, 18.48], [-8.11, 1.36, 21.05], [-11.04, 4.8, 21.09], [-9.67, 0.44, 22.17], [-6.91, 0.08, 22.25], [-8.44, 4.84, 23.51], [-5.32, 0.99, 23.34], [-5.53, 3.94, 6.61], [-2.76, 1.65, 6.61], [-1.38, 2.79, 7.76], [-4.15, 2.79, 7.76], [-5.53, 1.63, 8.9], [-2.77, 3.95, 8.91], [-2.76, 1.17, 11.48], [-5.52, 4.41, 11.48], [-4.14, 5.58, 12.6], [-1.38, 5.58, 12.6], [-2.76, 4.41, 13.73], [-5.52, 1.17, 13.73], [-5.52, 3.96, 16.22], [-2.76, 1.62, 16.22], [-1.38, 2.79, 17.35], [-4.14, 2.79, 17.35], [-5.52, 1.62, 18.48], [-2.76, 3.96, 18.48], [-2.76, 0.8, 20.93], [-5.74, 4.27, 21.11], [-4.15, 5.27, 22.11], [-1.37, 5.26, 22.11], [-2.76, 3.99, 23.13], [-0.2, 0.99, 23.35], [-0.0, 3.94, 6.61], [-13.81, 1.65, 6.61], [-12.43, 2.79, 7.76], [-15.2, 2.79, 7.76], [-0.0, 1.63, 8.9], [-13.81, 3.95, 8.91], [-13.81, 1.17, 11.48], [-16.57, 4.41, 11.48], [-15.19, 5.58, 12.6], [-12.43, 5.58, 12.6], [-13.81, 4.41, 13.73], [-16.57, 1.17, 13.73], [-16.57, 3.96, 16.22], [-13.81, 1.62, 16.22], [-12.43, 2.79, 17.35], [-15.19, 2.79, 17.35], [-16.57, 1.62, 18.48], [-13.81, 3.96, 18.48], [-13.98, 1.36, 21.05], [-16.35, 4.26, 21.11], [-15.19, 0.07, 22.26], [-12.42, 0.43, 22.17], [-13.64, 4.83, 23.51], [-11.05, 1.74, 23.12], [-8.99, 2.73, 45.23], [-6.92, 3.73, 44.33], [-8.99, 1.04, 44.31], [-6.91, 0.66, 44.53], [-8.99, 4.77, 43.13], [-8.99, 1.88, 42.52], [-6.92, 0.96, 41.17], [-8.99, 3.69, 41.43], [-6.92, 3.66, 41.37], [-8.99, 2.28, 39.87], [-8.99, 5.07, 39.87], [-6.92, 3.67, 38.38], [-8.99, 0.88, 38.38], [-6.92, 0.88, 38.38], [-8.99, 5.07, 36.88], [-8.99, 2.28, 36.88], [-6.92, 0.88, 35.38], [-8.99, 3.67, 35.38], [-6.92, 3.67, 35.38], [-8.99, 2.28, 33.88], [-8.99, 5.07, 33.88], [-6.92, 3.67, 32.38], [-8.99, 0.88, 32.38], [-6.92, 0.88, 32.38], [-8.99, 5.07, 30.88], [-8.99, 2.28, 30.88], [-6.88, 0.95, 29.43], [-9.0, 3.68, 29.34], [-6.91, 3.58, 29.28], [-9.15, 1.9, 28.22], [-8.98, 4.77, 27.64], [-6.93, 3.78, 26.46], [-9.01, 1.03, 26.44], [-6.9, 0.8, 26.51], [-8.99, 2.71, 25.52], [-13.13, 2.73, 45.23], [-11.06, 3.73, 44.33], [-13.13, 1.04, 44.31], [-11.06, 0.66, 44.53], [-13.13, 4.77, 43.13], [-13.13, 1.88, 42.52], [-11.06, 0.96, 41.17], [-13.13, 3.69, 41.43], [-11.06, 3.66, 41.37], [-13.13, 2.28, 39.87], [-13.13, 5.07, 39.87], [-11.06, 3.67, 38.38], [-13.13, 0.88, 38.38], [-11.06, 0.88, 38.38], [-13.13, 5.07, 36.88], [-13.13, 2.28, 36.88], [-11.06, 0.88, 35.38], [-13.13, 3.67, 35.38], [-11.06, 3.67, 35.38], [-13.13, 2.28, 33.88], [-13.13, 5.07, 33.88], [-11.06, 3.67, 32.38], [-13.13, 0.88, 32.38], [-11.06, 0.88, 32.38], [-13.13, 5.07, 30.88], [-13.13, 2.28, 30.88], [-11.06, 0.91, 29.59], [-13.12, 3.68, 29.34], [-11.06, 3.76, 29.44], [-12.96, 1.9, 28.22], [-13.14, 4.77, 27.64], [-11.06, 3.71, 26.49], [-13.11, 1.03, 26.44], [-11.06, 0.6, 26.2], [-13.13, 2.71, 25.52], [-0.7, 2.73, 45.23], [-15.2, 3.73, 44.33], [-0.7, 1.04, 44.31], [-15.2, 0.66, 44.53], [-0.7, 4.77, 43.13], [-0.7, 1.88, 42.52], [-15.21, 0.96, 41.17], [-0.7, 3.69, 41.43], [-15.2, 3.66, 41.37], [-0.7, 2.28, 39.87], [-0.7, 5.07, 39.87], [-15.2, 3.67, 38.38], [-0.7, 0.88, 38.38], [-15.2, 0.88, 38.38], [-0.7, 5.07, 36.88], [-0.7, 2.28, 36.88], [-15.2, 0.88, 35.38], [-0.7, 3.67, 35.38], [-15.2, 3.67, 35.38], [-0.7, 2.28, 33.88], [-0.7, 5.07, 33.88], [-15.2, 3.67, 32.38], [-0.7, 0.88, 32.38], [-15.2, 0.88, 32.38], [-0.7, 5.07, 30.88], [-0.7, 2.28, 30.88], [-15.24, 0.95, 29.42], [-0.73, 3.7, 29.33], [-15.21, 3.58, 29.28], [-0.88, 1.93, 28.23], [-0.74, 4.86, 27.68], [-15.19, 3.78, 26.47], [-0.73, 1.11, 26.43], [-15.21, 0.8, 26.51], [-0.67, 2.84, 25.58], [-4.84, 2.73, 45.23], [-2.77, 3.73, 44.33], [-4.84, 1.04, 44.31], [-2.77, 0.66, 44.53], [-4.84, 4.77, 43.13], [-4.85, 1.88, 42.52], [-2.78, 0.96, 41.17], [-4.85, 3.69, 41.43], [-2.77, 3.66, 41.37], [-4.85, 2.28, 39.87], [-4.85, 5.07, 39.87], [-2.77, 3.67, 38.38], [-4.85, 0.88, 38.38], [-2.77, 0.88, 38.38], [-4.85, 5.07, 36.88], [-4.85, 2.28, 36.88], [-2.77, 0.88, 35.38], [-4.85, 3.67, 35.38], [-2.77, 3.67, 35.38], [-4.85, 2.28, 33.88], [-4.85, 5.07, 33.88], [-2.77, 3.67, 32.38], [-4.85, 0.88, 32.38], [-2.77, 0.88, 32.38], [-4.85, 5.07, 30.88], [-4.85, 2.28, 30.88], [-2.77, 0.92, 29.59], [-4.82, 3.7, 29.33], [-2.77, 3.75, 29.5], [-4.67, 1.93, 28.23], [-4.81, 4.86, 27.68], [-2.77, 3.81, 26.41], [-4.81, 1.11, 26.43], [-2.77, 0.71, 26.12], [-4.87, 2.84, 25.58]], "relaxed_positions_A": [[-11.05, 3.94, 6.61], [-8.29, 1.65, 6.61], [-6.91, 2.79, 7.76], [-9.67, 2.79, 7.76], [-11.05, 1.63, 8.9], [-8.29, 3.95, 8.91], [-8.29, 1.17, 11.48], [-11.05, 4.41, 11.48], [-9.67, 5.58, 12.6], [-6.91, 5.58, 12.6], [-8.29, 4.41, 13.73], [-11.05, 1.17, 13.73], [-11.05, 3.96, 16.22], [-8.29, 1.62, 16.22], [-6.91, 2.79, 17.35], [-9.67, 2.79, 17.35], [-11.05, 1.62, 18.48], [-8.29, 3.96, 18.48], [-8.13, 1.35, 21.03], [-11.05, 4.77, 21.07], [-9.67, 0.41, 22.16], [-6.91, 0.07, 22.23], [-8.43, 4.79, 23.46], [-5.34, 1.0, 23.33], [-5.53, 3.94, 6.61], [-2.76, 1.65, 6.61], [-1.38, 2.79, 7.76], [-4.15, 2.79, 7.76], [-5.53, 1.63, 8.9], [-2.77, 3.95, 8.91], [-2.76, 1.17, 11.48], [-5.52, 4.41, 11.48], [-4.14, 5.58, 12.6], [-1.38, 5.58, 12.6], [-2.76, 4.41, 13.73], [-5.52, 1.17, 13.73], [-5.52, 3.96, 16.22], [-2.76, 1.62, 16.22], [-1.38, 2.79, 17.35], [-4.14, 2.79, 17.35], [-5.52, 1.62, 18.48], [-2.76, 3.96, 18.48], [-2.76, 0.83, 20.94], [-5.72, 4.28, 21.08], [-4.15, 5.29, 22.11], [-1.38, 5.29, 22.11], [-2.76, 4.02, 23.14], [-0.19, 1.0, 23.33], [-0.0, 3.94, 6.61], [-13.81, 1.65, 6.61], [-12.43, 2.79, 7.76], [-15.2, 2.79, 7.76], [-0.0, 1.63, 8.9], [-13.81, 3.95, 8.91], [-13.81, 1.17, 11.48], [-16.57, 4.41, 11.48], [-15.19, 5.58, 12.6], [-12.43, 5.58, 12.6], [-13.81, 4.41, 13.73], [-16.57, 1.17, 13.73], [-16.57, 3.96, 16.22], [-13.81, 1.62, 16.22], [-12.43, 2.79, 17.35], [-15.19, 2.79, 17.35], [-16.57, 1.62, 18.48], [-13.81, 3.96, 18.48], [-13.97, 1.35, 21.03], [-16.38, 4.28, 21.08], [-15.19, 0.06, 22.23], [-12.42, 0.41, 22.16], [-13.67, 4.79, 23.46], [-11.05, 1.7, 23.14], [-8.98, 2.74, 45.24], [-6.91, 3.74, 44.35], [-8.98, 1.05, 44.32], [-6.91, 0.67, 44.54], [-8.98, 4.78, 43.14], [-8.99, 1.89, 42.53], [-6.92, 0.97, 41.18], [-8.99, 3.7, 41.44], [-6.91, 3.67, 41.39], [-8.99, 2.29, 39.89], [-8.99, 5.08, 39.89], [-6.91, 3.68, 38.39], [-8.99, 0.89, 38.39], [-6.91, 0.89, 38.39], [-8.99, 5.08, 36.89], [-8.99, 2.29, 36.89], [-6.91, 0.89, 35.39], [-8.99, 3.68, 35.39], [-6.91, 3.68, 35.39], [-8.99, 2.29, 33.89], [-8.99, 5.08, 33.89], [-6.91, 3.68, 32.39], [-8.99, 0.89, 32.39], [-6.91, 0.89, 32.39], [-8.99, 5.08, 30.9], [-8.99, 2.29, 30.9], [-6.88, 0.95, 29.48], [-8.99, 3.69, 29.36], [-6.91, 3.6, 29.31], [-9.16, 1.91, 28.23], [-8.96, 4.78, 27.65], [-6.93, 3.77, 26.48], [-9.01, 1.02, 26.46], [-6.9, 0.79, 26.45], [-9.0, 2.7, 25.52], [-13.13, 2.74, 45.24], [-11.06, 3.74, 44.35], [-13.13, 1.05, 44.32], [-11.06, 0.67, 44.54], [-13.13, 4.78, 43.14], [-13.13, 1.89, 42.53], [-11.06, 0.97, 41.18], [-13.13, 3.7, 41.44], [-11.06, 3.67, 41.39], [-13.13, 2.29, 39.89], [-13.13, 5.08, 39.89], [-11.06, 3.68, 38.39], [-13.13, 0.89, 38.39], [-11.06, 0.89, 38.39], [-13.13, 5.08, 36.89], [-13.13, 2.29, 36.89], [-11.06, 0.89, 35.39], [-13.13, 3.68, 35.39], [-11.06, 3.68, 35.39], [-13.13, 2.29, 33.89], [-13.13, 5.08, 33.89], [-11.06, 3.68, 32.39], [-13.13, 0.89, 32.39], [-11.06, 0.89, 32.39], [-13.13, 5.08, 30.9], [-13.13, 2.29, 30.9], [-11.06, 0.91, 29.61], [-13.12, 3.69, 29.36], [-11.06, 3.79, 29.43], [-12.96, 1.91, 28.23], [-13.16, 4.78, 27.65], [-11.06, 3.69, 26.54], [-13.1, 1.02, 26.46], [-11.06, 0.57, 26.2], [-13.11, 2.7, 25.52], [-0.7, 2.74, 45.24], [-15.2, 3.74, 44.35], [-0.7, 1.05, 44.32], [-15.2, 0.67, 44.54], [-0.7, 4.78, 43.14], [-0.7, 1.89, 42.53], [-15.2, 0.97, 41.18], [-0.7, 3.7, 41.44], [-15.2, 3.67, 41.39], [-0.7, 2.29, 39.89], [-0.7, 5.08, 39.89], [-15.2, 3.68, 38.39], [-0.7, 0.89, 38.39], [-15.2, 0.89, 38.39], [-0.7, 5.08, 36.89], [-0.7, 2.29, 36.89], [-15.2, 0.89, 35.39], [-0.7, 3.68, 35.39], [-15.2, 3.68, 35.39], [-0.7, 2.29, 33.89], [-0.7, 5.08, 33.89], [-15.2, 3.68, 32.39], [-0.7, 0.89, 32.39], [-15.2, 0.89, 32.39], [-0.7, 5.08, 30.9], [-0.7, 2.29, 30.9], [-15.23, 0.95, 29.48], [-0.72, 3.7, 29.35], [-15.2, 3.6, 29.31], [-0.87, 1.95, 28.23], [-0.71, 4.87, 27.7], [-15.18, 3.77, 26.48], [-0.73, 1.1, 26.44], [-15.21, 0.79, 26.45], [-0.68, 2.83, 25.59], [-4.84, 2.74, 45.24], [-2.77, 3.74, 44.35], [-4.84, 1.05, 44.32], [-2.77, 0.67, 44.54], [-4.84, 4.78, 43.14], [-4.84, 1.89, 42.53], [-2.77, 0.97, 41.18], [-4.84, 3.7, 41.44], [-2.77, 3.67, 41.39], [-4.84, 2.29, 39.89], [-4.84, 5.08, 39.89], [-2.77, 3.68, 38.39], [-4.84, 0.89, 38.39], [-2.77, 0.89, 38.39], [-4.84, 5.08, 36.89], [-4.84, 2.29, 36.89], [-2.77, 0.89, 35.39], [-4.84, 3.68, 35.39], [-2.77, 3.68, 35.39], [-4.84, 2.29, 33.89], [-4.84, 5.08, 33.89], [-2.77, 3.68, 32.39], [-4.84, 0.89, 32.39], [-2.77, 0.89, 32.39], [-4.84, 5.08, 30.9], [-4.84, 2.29, 30.9], [-2.77, 0.92, 29.61], [-4.82, 3.7, 29.35], [-2.77, 3.78, 29.48], [-4.67, 1.95, 28.23], [-4.84, 4.87, 27.7], [-2.77, 3.8, 26.47], [-4.81, 1.1, 26.44], [-2.77, 0.68, 26.12], [-4.86, 2.83, 25.59]], "largest_force_eV_per_A": 0.073}, "notes_on_the_results": {"warnings": ["SrZrO₃'s bare levels, and so the dipole, are those of its partly filled plane, and may be far from a real surface's. So may the line-up, where the crystals hardly bond."]}, "run_times": ["structure search with the learned potential PET-MAD and D3 (212 atoms): 486 s on 16 vCPUs (AMD EPYC).", "r²SCAN+rVV10 potentials and edges of a bulk crystal in our DFT code, 2 runs (5 to 6 atoms): 4 s each on 16 vCPUs (AMD EPYC).", "HSE06 band edges of a bulk crystal in our DFT code, 2 runs (5 to 6 atoms): 7 s each on 16 vCPUs (AMD EPYC).", "r²SCAN+rVV10 relaxation of a slab in our DFT code, 3 runs (72 to 212 atoms): 34 to 724 s each on 16 vCPUs (AMD EPYC, Intel Xeon).", "r²SCAN+rVV10 single point of a slab in our DFT code, 3 runs (72 to 212 atoms): 57 to 468 s each on 16 vCPUs (Intel Xeon)."]}